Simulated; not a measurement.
{"material": "amorphous Si₅₃La₄₇ oxynitride with 5% N", "family": "silicate, aluminate and oxynitride glasses", "design": {"Al": 0, "Mg": 0, "Sr": 0, "La": 47, "Y": 0, "Sc": 0, "Ta": 0, "Ti": 0, "nitrogen": 5}, "nominal_atomic_percent": {"Si": 19.47, "La": 17.27, "O": 60.1, "N": 3.16}, "method": "One small cell of this glass, which a learned potential quenched from the melt. r²SCAN in the DFT code relaxed the atoms without spin, in a cell whose volume the potential had set, and HSE06 was run on the result. A gap lies between a cell's highest filled and lowest empty levels at Γ, so tail and defect states count. The formation energy is from the elements' crystals and O₂ and N₂ molecules, with no correction. The quench is many orders of magnitude faster than any real melt's, and the glass has no hydrogen or pores, so a deposited film may be denser or lighter. This composition may crystallise, unmix or lose nitrogen when it is really melted.", "check_against_measurements": "None of these values has been checked against measurements.", "atoms_in_the_cell": {"La": 14, "N": 2, "O": 48, "Si": 15}, "shows_crystalline_order": false, "formation_energy_ev_per_atom": -3.272, "r2scan_gap_ev": 4.227, "hse06_gap_ev": 5.426, "relaxation": {"converged": true, "steps": 7, "energy_change_ev": -0.094, "largest_force_left_ev_per_angstrom": 0.039}, "structure_from_the_learned_potential": {"cubic_cell_side_angstrom": 10.516, "positions_angstrom": {"La": [[8.422, 3.689, 2.582], [5.257, 4.637, 4.722], [2.628, 2.136, 9.868], [6.668, 3.502, 9.078], [9.225, 7.012, 9.694], [10.158, 0.135, 0.554], [4.601, 9.116, 8.05], [7.584, 8.675, 5.386], [3.659, 9.739, 1.556], [1.948, 2.16, 3.381], [0.762, 10.34, 7.005], [5.748, 6.263, 1.135], [9.403, 4.778, 6.117], [2.317, 6.603, 6.659]], "N": [[1.798, 8.252, 3.764], [7.208, 0.439, 4.558]], "O": [[1.367, 4.607, 7.24], [8.0, 3.048, 4.994], [4.107, 3.152, 3.051], [5.565, 7.207, 6.847], [6.637, 6.081, 9.21], [2.158, 9.973, 9.21], [6.982, 9.605, 7.526], [8.237, 6.288, 1.385], [0.634, 3.018, 5.335], [2.974, 7.486, 9.015], [8.187, 8.944, 0.136], [3.28, 6.012, 4.395], [0.666, 8.019, 8.022], [0.03, 4.959, 0.206], [1.586, 1.968, 7.65], [4.118, 0.596, 7.092], [6.249, 4.917, 2.845], [6.654, 4.789, 6.907], [1.685, 0.648, 1.515], [5.453, 9.003, 10.393], [2.873, 8.884, 6.162], [8.766, 1.024, 2.288], [3.229, 3.043, 5.967], [9.376, 0.012, 8.507], [8.386, 3.322, 0.218], [8.63, 5.634, 3.987], [7.617, 1.584, 7.226], [4.508, 2.878, 8.28], [0.344, 3.677, 2.467], [2.381, 3.888, 0.805], [0.374, 6.58, 5.301], [5.628, 2.374, 5.822], [4.353, 1.476, 0.981], [1.549, 6.002, 2.256], [9.999, 9.042, 5.332], [1.712, 0.291, 4.834], [6.443, 2.166, 2.51], [3.824, 7.336, 2.109], [9.215, 4.331, 8.566], [8.218, 6.883, 7.237], [7.038, 0.579, 9.694], [3.948, 9.942, 3.775], [6.524, 10.232, 1.813], [7.04, 7.668, 3.347], [5.42, 3.825, 0.602], [9.701, 7.811, 3.081], [0.636, 8.285, 0.062], [0.176, 2.343, 10.009]], "Si": [[9.775, 3.665, 9.943], [1.137, 4.661, 1.437], [0.194, 7.916, 4.38], [5.043, 2.736, 1.777], [7.821, 0.265, 8.228], [6.824, 9.795, 0.259], [6.716, 6.289, 7.567], [7.179, 1.787, 5.588], [1.651, 3.164, 6.574], [8.372, 6.844, 2.916], [4.35, 2.142, 6.843], [1.64, 8.393, 9.303], [2.677, 9.5, 4.639], [2.646, 6.851, 3.13], [7.271, 0.749, 2.878]]}}, "structure_relaxed_by_dft": {"cubic_cell_side_angstrom": 10.516, "positions_angstrom": {"La": [[8.403, 3.697, 2.574], [5.256, 4.624, 4.715], [2.62, 2.144, 9.863], [6.685, 3.487, 9.064], [9.241, 7.03, 9.694], [10.169, 0.174, 0.538], [4.603, 9.124, 8.028], [7.64, 8.677, 5.384], [3.615, 9.697, 1.532], [1.963, 2.171, 3.37], [0.779, 10.36, 6.997], [5.732, 6.237, 1.126], [9.394, 4.776, 6.117], [2.302, 6.606, 6.696]], "N": [[1.798, 8.244, 3.76], [7.22, 0.442, 4.544]], "O": [[1.382, 4.594, 7.243], [7.952, 3.071, 4.986], [4.127, 3.148, 3.034], [5.556, 7.17, 6.891], [6.649, 6.058, 9.234], [2.116, 10.01, 9.205], [6.974, 9.596, 7.52], [8.249, 6.259, 1.417], [0.601, 3.005, 5.34], [2.994, 7.555, 9.065], [8.182, 8.952, 0.103], [3.271, 6.001, 4.421], [0.668, 7.999, 8.057], [0.077, 4.988, 0.172], [1.58, 1.974, 7.647], [4.084, 0.615, 7.12], [6.249, 4.932, 2.849], [6.707, 4.788, 6.93], [1.684, 0.663, 1.49], [5.447, 9.024, 10.368], [2.873, 8.885, 6.15], [8.777, 1.036, 2.286], [3.201, 3.024, 5.934], [9.372, 0.032, 8.481], [8.411, 3.366, 0.215], [8.623, 5.623, 4.019], [7.613, 1.579, 7.204], [4.497, 2.925, 8.248], [0.314, 3.666, 2.441], [2.391, 3.856, 0.839], [0.36, 6.578, 5.325], [5.604, 2.357, 5.81], [4.34, 1.441, 0.98], [1.558, 5.975, 2.268], [10.035, 9.045, 5.357], [1.712, 0.289, 4.831], [6.451, 2.145, 2.484], [3.823, 7.301, 2.118], [9.238, 4.349, 8.554], [8.223, 6.904, 7.274], [7.047, 0.591, 9.682], [3.929, 9.951, 3.741], [6.556, 10.202, 1.811], [7.031, 7.645, 3.369], [5.432, 3.794, 0.595], [9.664, 7.81, 3.137], [0.654, 8.324, 0.093], [0.199, 2.375, 10.007]], "Si": [[9.794, 3.691, 9.932], [1.136, 4.646, 1.436], [0.202, 7.913, 4.392], [5.04, 2.696, 1.76], [7.813, 0.261, 8.213], [6.817, 9.798, 0.241], [6.735, 6.28, 7.592], [7.157, 1.789, 5.57], [1.635, 3.155, 6.563], [8.36, 6.825, 2.944], [4.325, 2.148, 6.834], [1.64, 8.425, 9.321], [2.672, 9.504, 4.63], [2.648, 6.827, 3.147], [7.283, 0.742, 2.861]]}}, "run_times": ["a learned potential's quench at 7 K/ps in LAMMPS, 4 melts to a run, 4 runs (400 to 403 atoms): 3,907 to 4,088 s each on 4 vCPUs (AMD EPYC).", "a learned potential's quench of 6 small cells in LAMMPS (79 atoms): 261 s on 4 vCPUs (AMD EPYC).", "r²SCAN relaxation, 6 runs (79 to 84 atoms): 38 to 123 s each on 16 vCPUs (AMD EPYC, Intel Xeon).", "r²SCAN single point, 6 runs (79 to 84 atoms): 5 to 15 s each on 16 vCPUs (AMD EPYC, Intel Xeon).", "HSE06 single point, 6 runs (79 to 84 atoms): 15 to 47 s each on 16 vCPUs (AMD EPYC, Intel Xeon)."]}